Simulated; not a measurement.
{"formula": "KTc2Cl11", "space_group": "P-1", "property": "Bader charges", "method": {"name": "r²SCAN+rVV10, with Bader's analysis of the density", "program": "our DFT code", "known_error": "In our tests on over 100 crystals, our DFT code's and VASP's mean charges of an element differed by 0.01 e in the median, and by about 0.3 e at most, in perchlorates, where our DFT code's match a calculation with all the electrons."}, "notes": ["Sites are numbered by element in the order of the structure's list, and are given only where an element's atoms differ by 0.05 e or more.", "A Bader charge is not an oxidation state: in a salt it's usually smaller, and in an alloy it also counts how the atoms share the space.", "Our own script averages the atoms' charges, and gives any maximum of the density on a bond between two like atoms of a non-metal or metalloid to those atoms.", "Electrons between the atoms, as in an electride, count as an atom's unless the density has a maximum there.", "The remaining notes are on the crystal's structure and ground state.", "Without a U, r²SCAN+rVV10 can turn an insulating oxide or halide with moments into a metal.", "r²SCAN+rVV10 can give a metal moments that are too large, or that the real one lacks, and can choose the wrong order."], "caution": "The crystal's structure or ground state is in some doubt; see the notes after the results.", "structure": {"cell": {"a": 6.579, "b": 6.754, "c": 16.302, "alpha": 77.77, "beta": 76.66, "gamma": 80.62}, "sites": [["K", "2i", 0.2609, 0.2716, -0.0118], ["Tc", "2i", 0.1625, 0.6626, 0.4092], ["Tc", "2i", 0.3416, 0.8406, 0.8321], ["Cl", "2i", 0.0453, 0.4997, 0.3247], ["Cl", "2i", 0.0772, 0.6432, 0.8386], ["Cl", "2i", 0.1059, 0.1328, 0.8256], ["Cl", "2i", 0.0792, 0.9718, 0.3374], ["Cl", "2i", 0.2, 0.3224, 0.5028], ["Cl", "2i", 0.236, 0.7881, 0.987], ["Cl", "2i", 0.2569, 0.783, 0.5138], ["Cl", "2i", 0.4395, 0.8821, 0.688], ["Cl", "2i", 0.4059, 0.9719, 0.1535], ["Cl", "2i", 0.423, 0.4534, 0.1505], ["Cl", "2i", 0.4953, 0.6143, 0.3387]], "relaxed_in": "r²SCAN+rVV10", "starting_structure": "a guess, made by putting other elements into another crystal's structure, and relaxing or resizing it with learned potentials"}, "values": {"mean_charges_e": {"K": 0.88, "Tc": 1.78, "Cl": -0.4}, "charges_of_unlike_sites_e": {"Cl1": -0.31, "Cl2": -0.49, "Cl3": -0.41, "Cl4": -0.27, "Cl5": -0.45, "Cl6": -0.6, "Cl7": -0.36, "Cl8": -0.33, "Cl9": -0.46, "Cl10": -0.46, "Cl11": -0.3}, "mean_basin_volumes_Å3": {"K": 20.5, "Tc": 11.8, "Cl": 27.1}}, "ground_state": {"method": "r²SCAN+rVV10", "program": "our DFT code", "energy_above_hull_meV_per_atom": 28, "magnetic_order": "ferromagnetic", "kind_of_order_is_decided_in_this_method": false}, "notes_on_the_results": {"notes": ["The remaining notes are on the crystal's structure and ground state.", "The crystal's relaxation moved far from the starting structure.", "The magnetic order is undecided, since the lowest states are too close to rank with confidence.", "The ground state's Fermi level lies about 0.3 eV below a gap of about 0.7 eV, with 4 holes between them for every 28 atoms."]}, "run_times": {"this_property": ["Our DFT code, r²SCAN+rVV10 single point with Bader charges (28 atoms, 160 k-points, spin-polarised): 2.6 min on 16 vCPUs (AMD EPYC)."]}}